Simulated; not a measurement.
{"formula": "Na2U3Po6", "space_group": "C2/m", "property": "Bader charges", "method": {"name": "r²SCAN+rVV10, with Bader's analysis of the density", "program": "our DFT code", "known_error": "In our tests on over 100 crystals, our DFT code's and VASP's mean charges of an element differed by 0.01 e in the median, and by about 0.3 e at most, in perchlorates, where our DFT code's match a calculation with all the electrons."}, "notes": ["A Bader charge is not an oxidation state: in a salt it's usually smaller, and in an alloy it also counts how the atoms share the space.", "Our own script averages the atoms' charges, and gives any maximum of the density on a bond between two like atoms of a non-metal or metalloid to those atoms.", "Electrons between the atoms, as in an electride, count as an atom's unless the density has a maximum there.", "The values leave out spin–orbit coupling.", "The remaining notes are on the crystal's structure and ground state.", "Nearly all the compounds of Po from which the hull is built are copies of like elements' compounds, so a missing competing phase is likelier than usual.", "A partly filled 5f shell has several states in r²SCAN, and a calculation can end in one that is up to 0.1 eV per atom above the lowest, with another gap and another ranking of the magnetic orders. In our tests, r²SCAN's volumes for metals with moments on uranium ran from 4% too small to 7% too large.", "DFT can miss strong correlation in the 5f bands of uranium, so the real states at the Fermi level may be quite different.", "r²SCAN+rVV10 can give a metal moments that are too large, or that the real one lacks, and can choose the wrong order."], "caution": "The crystal's structure or ground state is in some doubt; see the notes after the results.", "structure": {"cell": {"a": 7.798, "b": 13.494, "c": 8.1, "beta": 108.81}, "sites": [["Na", "4g", 0, 0.1659, 0], ["U", "2c", 0, 0, 0.5], ["U", "4h", 0, 0.3319, 0.5], ["Po", "4i", 0.2563, 0, 0.2545], ["Po", "8j", 0.252, 0.1641, 0.7477]], "relaxed_in": "r²SCAN+rVV10", "starting_structure": "a guess, made by putting other elements into another crystal's structure, with its cell estimated from like compounds, by learned potentials and a fit to DFT's volumes"}, "values": {"mean_charges_e": {"Na": 0.84, "U": 1.63, "Po": -1.09}, "mean_basin_volumes_Å3": {"Na": 10.2, "U": 25.0, "Po": 51.2}}, "ground_state": {"method": "r²SCAN+rVV10", "program": "our DFT code", "energy_above_hull_meV_per_atom": 23, "magnetic_order": "ferromagnetic", "kind_of_order_is_decided_in_this_method": false}, "notes_on_the_results": {"notes": ["The remaining notes are on the crystal's structure and ground state.", "The ground state's moments on uranium are the spins alone, without the orbital moments that spin–orbit coupling brings. The real moments on uranium, and their order, may be quite different, and in many such metals they vanish.", "The magnetic order is undecided, since the lowest states are too close to rank with confidence."]}, "run_times": {"this_property": ["Our DFT code, r²SCAN+rVV10 single point with Bader charges (11 atoms, 384 k-points, spin-polarised): 2.2 min on 16 vCPUs (AMD EPYC)."]}}